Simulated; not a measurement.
{"series": "Adsorption of the compounds MF6 on bare GaN(10-10)", "what_changes": "the central atom M", "about": "These values are gathered from the members' own records, and the series may have further members that aren't given here. A pair of members is compared in the methods that have both. The methods disagree on it if two put it in opposite orders, each by more than any stated margin, and it's otherwise too close to tell if one is within that margin. Signs are counted likewise. A percentage is null where the mean size is within the margin. Agreement between methods doesn't show that they're right.", "quantities": [{"quantity": "adsorption energy, in eV", "methods_and_checks": ["Plane-wave PAW DFT, with one adsorbate in a periodic slab's cell. A learned potential proposed the poses, r²SCAN+rVV10 relaxed the best, and the other functionals took its lowest structure, which they relaxed again on metals and left as it was elsewhere, so another form may be lower in them. Each value is for the lowest structure found in which the adsorbate stays whole, counted from the clean slab and the free adsorbate, and is negative for binding. A member that reacted in every start, or in effect in its lowest structure, is missing. Reactions weren't searched for and no barrier was calculated, so a member with no remark on a lower product may be only metastable too. Members can also differ in their cell, as each one's coverage shows, and unlike surfaces in their slab's thickness and in how fully they're ended."], "members": [{"member": "SF6", "note": "1.0 per nm²; no bond to the surface; the search also met a lower product of a reaction, at -2.50 eV in r²SCAN+rVV10; its class is unchecked against measurements", "r²SCAN+rVV10": -0.35, "rev-vdW-DF2": -0.22, "RPBE-D3": -0.22, "HSE06-D3": -0.31, "ωB97M-V": -0.35}, {"member": "MoF6", "note": "1.0 per nm²; Mo bonded to the surface's N at 1.88 Å; its class is unchecked against measurements", "r²SCAN+rVV10": -2.93, "rev-vdW-DF2": -2.3, "RPBE-D3": -2.11, "HSE06-D3": -2.81, "ωB97M-V": -2.92}, {"member": "WF6", "note": "1.0 per nm²; W bonded to the surface's N at 1.93 Å, with 1 W–F bond much stretched; its class is unchecked against measurements; its own record has a doubt", "r²SCAN+rVV10": -2.6, "rev-vdW-DF2": -2.0, "RPBE-D3": -1.73, "HSE06-D3": -2.56, "ωB97M-V": -2.65}], "agreement": {"margin": 0.05, "all methods": {"on_each_member's_sign": {"agree": 3, "disagree": 0}, "on_each_pair's_order": {"agree": 3, "disagree": 0}}, "rev-vdW-DF2 against r²SCAN+rVV10": {"on_each_member's_sign": {"agree": 3, "disagree": 0}, "on_each_pair's_order": {"agree": 3, "disagree": 0}, "mean_difference": 0.453, "mean_absolute_difference_as_percent_of_the_mean_size": 23.1, "mean_absolute_difference_in_changes_between_members_as_percent_of_their_mean_size": 19.4}, "RPBE-D3 against r²SCAN+rVV10": {"on_each_member's_sign": {"agree": 3, "disagree": 0}, "on_each_pair's_order": {"agree": 3, "disagree": 0}, "mean_difference": 0.607, "mean_absolute_difference_as_percent_of_the_mean_size": 31.0, "mean_absolute_difference_in_changes_between_members_as_percent_of_their_mean_size": 28.7}, "HSE06-D3 against r²SCAN+rVV10": {"on_each_member's_sign": {"agree": 3, "disagree": 0}, "on_each_pair's_order": {"agree": 3, "disagree": 0}, "mean_difference": 0.0667, "mean_absolute_difference_as_percent_of_the_mean_size": 3.4, "mean_absolute_difference_in_changes_between_members_as_percent_of_their_mean_size": 3.1}, "ωB97M-V against r²SCAN+rVV10": {"on_each_member's_sign": {"agree": 3, "disagree": 0}, "on_each_pair's_order": {"agree": 3, "disagree": 0}, "mean_difference": -0.0133, "mean_absolute_difference_as_percent_of_the_mean_size": 1.0, "mean_absolute_difference_in_changes_between_members_as_percent_of_their_mean_size": 2.3}}}]}